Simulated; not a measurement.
{"series": "Single impacts of an atom at 25 eV on a monolayer of MoS₂, along the normal, aimed at a point 0.1 Å from the highest Mo atom", "what_changes": "the projectile", "about": "These values are gathered from the members' own records, and the series may have further members that aren't given here. A pair of members is compared in the methods that have both. The methods disagree on it if two put it in opposite orders, each by more than any stated margin, and it's otherwise too close to tell if one is within that margin. Signs are counted likewise. A percentage is null where the mean size is within the margin. Agreement between methods doesn't show that they're right.", "quantities": [{"quantity": "the share of its energy that the projectile takes away, in %", "methods_and_checks": ["Each value is from one trajectory of a neutral atom into a slab at rest, by Born–Oppenheimer dynamics in VASP in the functional that is named. It hasn't been checked against measurements. The periodic cells are small, which can change what leaves and the damage. Such cells were tested against much larger ones with Ar, on a learned potential. Where either cell lost an atom off its top, both lost as many in about 70%. The counts of broken bonds differed by 28% of their mean. Bonds are judged by distance."], "members": [{"member": "H", "note": "In r²SCAN: The H is reflected, and keeps 23.96 eV (95.8% of its energy). Nothing else leaves within 75 fs. No bond is left broken or new.", "r²SCAN": 95.8}, {"member": "He", "note": "In r²SCAN: The He is reflected, and keeps 21.33 eV (85.3% of its energy). Nothing else leaves within 90 fs. No bond is left broken or new.", "r²SCAN": 85.3}, {"member": "C", "note": "In r²SCAN: The C is reflected, and keeps 11.79 eV (47.2% of its energy). Nothing else leaves within 207 fs. No bond is left broken or new. Its own record lists a doubt.", "r²SCAN": 47.2}, {"member": "N", "note": "In r²SCAN: The N is reflected, and keeps 11.50 eV (46.0% of its energy). Nothing else leaves within 654 fs. No bond is left broken or new. Its own record lists a doubt.", "r²SCAN": 46.0}, {"member": "O", "note": "In r²SCAN: The O is reflected, and keeps 7.10 eV (28.4% of its energy). Nothing else leaves within 699 fs. No bond is left broken or new. Its own record lists a doubt.", "r²SCAN": 28.4}, {"member": "F", "note": "In r²SCAN: The F is reflected, and keeps 6.64 eV (26.6% of its energy). Nothing else leaves within 688 fs. No bond is left broken or new.", "r²SCAN": 26.6}, {"member": "Ne", "note": "In r²SCAN: The Ne is reflected, and keeps 8.14 eV (32.6% of its energy). Nothing else leaves within 701 fs. No bond is left broken or new. Its own record lists a doubt.", "r²SCAN": 32.6}, {"member": "Cl", "note": "In r²SCAN: The Cl is reflected, but lacks 0.30 eV along the normal to get away, and so would fall back, which wasn't followed. Knocked off the top: S. Once relaxed, the slab's remaining atoms are within 0.1 Å of their places, and no bond between them is broken or new. Its own record lists a doubt.", "r²SCAN": 0.0}, {"member": "Ar", "note": "In r²SCAN: The Ar is reflected, and keeps 4.62 eV (18.5% of its energy). Nothing else leaves within 396 fs. No bond is left broken or new.", "r²SCAN": 18.5}, {"member": "Br", "note": "In r²SCAN: The Br is reflected as SBr, with 1 S from the slab. Nothing else leaves within 702 fs. Once relaxed, the slab's remaining atoms are within 0.1 Å of their places, and no bond between them is broken or new. Its own record lists a doubt."}, {"member": "Kr", "note": "In r²SCAN: The Kr is reflected, and keeps 3.20 eV (12.8% of its energy). Nothing else leaves within 701 fs. No bond is left broken or new. Its own record lists a doubt.", "r²SCAN": 12.8}, {"member": "Xe", "note": "In r²SCAN: The Xe is reflected, and keeps 5.20 eV (20.8% of its energy). Nothing else leaves within 700 fs. No bond is left broken or new. Its own record lists a doubt.", "r²SCAN": 20.8}]}, {"quantity": "the projectile's greatest depth beneath the host's highest atom, in Å", "methods_and_checks": ["Each value is from one trajectory of a neutral atom into a slab at rest, by Born–Oppenheimer dynamics in VASP in the functional that is named. It hasn't been checked against measurements."], "members": [{"member": "H", "r²SCAN": 0.77}, {"member": "He", "r²SCAN": 0.58}, {"member": "C", "note": "Its own record lists a doubt.", "r²SCAN": 0.44}, {"member": "N", "note": "Its own record lists a doubt.", "r²SCAN": 0.42}, {"member": "O", "note": "Its own record lists a doubt.", "r²SCAN": 0.41}, {"member": "F", "r²SCAN": 0.34}, {"member": "Ne", "note": "Its own record lists a doubt.", "r²SCAN": 0.17}, {"member": "Cl", "note": "Its own record lists a doubt.", "r²SCAN": 0.03}, {"member": "Ar", "r²SCAN": -0.16}, {"member": "Br", "note": "Its own record lists a doubt.", "r²SCAN": -0.07}, {"member": "Kr", "note": "Its own record lists a doubt.", "r²SCAN": -0.24}, {"member": "Xe", "note": "Its own record lists a doubt.", "r²SCAN": -0.32}]}, {"quantity": "the greatest kinetic energy of any of the slab's atoms, in eV", "methods_and_checks": ["Each value is from one trajectory of a neutral atom into a slab at rest, by Born–Oppenheimer dynamics in VASP in the functional that is named. It hasn't been checked against measurements."], "members": [{"member": "H", "r²SCAN": 1.02}, {"member": "He", "r²SCAN": 2.91}, {"member": "C", "note": "Its own record lists a doubt.", "r²SCAN": 9.6}, {"member": "N", "note": "Its own record lists a doubt.", "r²SCAN": 9.32}, {"member": "O", "note": "Its own record lists a doubt.", "r²SCAN": 9.48}, {"member": "F", "r²SCAN": 8.87}, {"member": "Ne", "note": "Its own record lists a doubt.", "r²SCAN": 5.86}, {"member": "Cl", "note": "Its own record lists a doubt.", "r²SCAN": 7.13}, {"member": "Ar", "r²SCAN": 4.29}, {"member": "Br", "note": "Its own record lists a doubt.", "r²SCAN": 6.53}, {"member": "Kr", "note": "Its own record lists a doubt.", "r²SCAN": 3.33}, {"member": "Xe", "note": "Its own record lists a doubt.", "r²SCAN": 2.82}]}, {"quantity": "the potential energy at the step with the greatest force on the projectile, in eV", "methods_and_checks": ["Single points in VASP on structures from one r²SCAN trajectory for each member, counted from the slab at rest and the projectile far away. All the methods share those structures, and what an impact leaves is partly chance, so their agreement doesn't make a jump between members a trend. No such energy has been checked against a measurement."], "members": [{"member": "H", "r²SCAN": 24.51, "r²SCAN+rVV10": 24.49, "PBEsol": 24.42, "RPBE": 24.77}, {"member": "He", "r²SCAN": 24.01, "r²SCAN+rVV10": 23.97, "PBEsol": 23.37, "RPBE": 24.27}, {"member": "C", "note": "Its own record lists a doubt.", "r²SCAN": 21.09, "r²SCAN+rVV10": 21.0, "PBEsol": 19.88, "RPBE": 21.43}, {"member": "N", "note": "Its own record lists a doubt.", "r²SCAN": 21.06, "r²SCAN+rVV10": 20.96, "PBEsol": 19.66, "RPBE": 21.21}, {"member": "O", "note": "Its own record lists a doubt.", "r²SCAN": 20.02, "r²SCAN+rVV10": 19.91, "PBEsol": 18.64, "RPBE": 20.35}, {"member": "F", "r²SCAN": 19.57, "r²SCAN+rVV10": 19.46, "PBEsol": 18.33, "RPBE": 20.02}, {"member": "Ne", "note": "Its own record lists a doubt.", "r²SCAN": 18.93, "r²SCAN+rVV10": 18.82, "PBEsol": 18.07, "RPBE": 19.49, "HSE06": 18.86}, {"member": "Cl", "note": "Its own record lists a doubt.", "r²SCAN": 17.68, "r²SCAN+rVV10": 17.48, "PBEsol": 16.05, "RPBE": 18.02}, {"member": "Ar", "r²SCAN": 17.53, "r²SCAN+rVV10": 17.33, "PBEsol": 16.02, "RPBE": 17.97}, {"member": "Br", "note": "Its own record lists a doubt.", "r²SCAN": 15.57, "r²SCAN+rVV10": 15.34, "PBEsol": 13.91, "RPBE": 16.05}, {"member": "Kr", "note": "Its own record lists a doubt.", "r²SCAN": 17.66, "r²SCAN+rVV10": 17.42, "PBEsol": 16.06, "RPBE": 18.05}, {"member": "Xe", "note": "Its own record lists a doubt.", "r²SCAN": 10.92, "r²SCAN+rVV10": 10.64, "PBEsol": 9.64, "RPBE": 11.2}], "agreement": {"margin": 0.2, "all methods": {"on_each_member's_sign": {"agree": 12, "disagree": 0}, "on_each_pair's_order": {"agree": 62, "disagree": 0, "too_close_to_tell": 4}}, "r²SCAN+rVV10 against r²SCAN": {"on_each_member's_sign": {"agree": 12, "disagree": 0}, "on_each_pair's_order": {"agree": 62, "disagree": 0, "too_close_to_tell": 4}, "mean_difference": -0.144, "mean_absolute_difference_as_percent_of_the_mean_size": 0.8, "mean_absolute_difference_in_changes_between_members_as_percent_of_their_mean_size": 2.3}, "PBEsol against r²SCAN": {"on_each_member's_sign": {"agree": 12, "disagree": 0}, "on_each_pair's_order": {"agree": 62, "disagree": 0, "too_close_to_tell": 4}, "mean_difference": -1.21, "mean_absolute_difference_as_percent_of_the_mean_size": 6.3, "mean_absolute_difference_in_changes_between_members_as_percent_of_their_mean_size": 12.2}, "RPBE against r²SCAN": {"on_each_member's_sign": {"agree": 12, "disagree": 0}, "on_each_pair's_order": {"agree": 62, "disagree": 0, "too_close_to_tell": 4}, "mean_difference": 0.357, "mean_absolute_difference_as_percent_of_the_mean_size": 1.9, "mean_absolute_difference_in_changes_between_members_as_percent_of_their_mean_size": 3.2}}}]}